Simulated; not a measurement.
{"formula": "LaGdS2", "space_group": "R-3m", "property": "plasma frequency and Fermi velocity", "method": {"name": "r²SCAN", "program": "The DFT code and BoltzTraP2 26.3.1", "known_error": "In our tests on 28 metals, its plasma frequencies missed the measured ones by 13% in the median and were mostly too high, most of all in the magnets Fe and FeSn, at 1.7 and 2.6 times the measured."}, "notes": ["BoltzTraP2 interpolated the bands from 6168 irreducible k-points. The sums over the Fermi surface are at 300 K, without spin–orbit coupling, averaged over magnetic domains. The plasma frequency is Drude's, unscreened. All electrons are taken to have one mean free path λ, which isn't calculated. Correlations that make electrons heavier are left out.", "These are the figures of the magnetic order that is given, and can change much with that order.", "The remaining notes are on the crystal's structure and ground state.", "r²SCAN can choose the wrong magnetic order in a metal."], "structure": {"cell": {"a": 4.043, "c": 20.035}, "sites": [["La", "3a", 0, 0, 0], ["Gd", "3b", 0, 0, 0.5], ["S", "6c", 0, 0, 0.2442]], "relaxed_in": "r²SCAN", "starting_structure": "a guess, made by putting other elements into another crystal's structure, and relaxing or resizing it with learned potentials"}, "values": {"plasma_frequency_eV": 4.66, "rms_fermi_velocity_1e5_m_per_s": 5.85, "resistivity_times_mean_free_path_1e-16_ohm_m2": 14.6, "lowest_plasma_frequency_eV": 4.58, "highest_plasma_frequency_eV": 4.82, "resistivity_times_mean_free_path_along_best_axis_1e-16_ohm_m2": 13.7, "resistivity_times_mean_free_path_along_worst_axis_1e-16_ohm_m2": 15.1}, "ground_state": {"method": "r²SCAN", "program": "dft", "energy_above_hull_meV_per_atom": 6, "magnetic_order": "antiferromagnetic"}, "notes_on_the_results": {"notes": ["The plasma frequency is 4.58 eV in the ab plane and 4.82 along c, with a root mean square of 4.66. On their own k-mesh, these sums have 0.57 states per eV and atom at the Fermi level.", "The resistivity times λ is 15.1 × 10⁻¹⁶ Ω m² in the ab plane and 13.7 along c, with a harmonic mean of 14.6."]}, "run_times": {"this_property": ["r²SCAN single point with band energies, 17 runs (8 atoms, 1,458 k-points, spin-polarised): from 26 s (bands at 784 k-points) to 87 s (bands at 881 k-points) on 16 vCPUs, summing to 18 min.", "BoltzTraP2, band interpolation and Boltzmann transport, 4 runs (8 atoms, 10 bands): from 7 s (784 irreducible k-points) to 26 s (2,194 irreducible k-points) on 4 vCPUs (AMD EPYC), summing to 49 s.", "BoltzTraP2, band interpolation and Boltzmann transport (8 atoms, 10 bands, 6,168 irreducible k-points): 99 s on 32 vCPUs (AMD EPYC).", "Together these used 5.8 vCPU-hours."]}}